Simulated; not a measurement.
{"formula": "Y12Ni6Si", "space_group": "Im-3", "property": "orbital make-up of the electronic states", "method": {"name": "r²SCAN, with Löwdin's projections of the states", "program": "our DFT code", "known_error": "In our tests on 61 crystals, our DFT code and VASP agreed within 0.05 eV on a centre and 1 point on a share nine times in ten, but another choice of orbitals often changes a share by 10 to 60% of itself, and typically moves a centre by 0.1 eV, or by 0.3 for an early metal's d and 0.7 for a metal's p."}, "notes": ["Our DFT code projects the states on free atoms' orbitals, made orthogonal by Löwdin's method, and our own script averages over energy, so counts and shares are approximate.", "A shell's centre is the mean energy of the middle 80% of its filled states, over all its element's atoms, and its marks are the means around their 10% and 90% points. Its count includes its share of the bonds, so a formally empty shell has one too.", "Energies are from the Fermi level, and states are counted down to −12 eV, or −17 for Y 4d and Si 3p. A shell may have gaps between its marks, so its centre is a mean and needn't be a level. Weight in a distant band can pull a mark far out, and the centre too.", "Densities of states are of both spins, and are converged to about 5%, except beside narrow peaks and in dips. Those at the Fermi level are averaged over about 0.1 eV, so beside a steep edge they take in its tail.", "The rest of the states lies in shells that aren't named, such as most elements' outer s, or in no orbital, as between the atoms. Most metals' empty p shells aren't projected on, so their neighbours' counts and shares take in part of that weight.", "The d shell of Y is wide enough to take in part of the neighbours' states, so its weight in the filled states and at the Fermi level can be too high."], "caution": "The crystal's structure or ground state is in some doubt; see the notes after the results.", "structure": {"cell": {"a": 9.655}, "sites": [["Y", "24g", 0, 0.1879, 0.3017], ["Ni", "12e", 0.122, 0, 0.5], ["Si", "2a", 0, 0, 0]], "relaxed_in": "r²SCAN", "starting_structure": "a guess, made by putting other elements into another crystal's structure, and relaxing or resizing it with learned potentials"}, "values": {"filled_shells": {"Y 4d": {"electrons_per_atom": 2.1, "centre_eV": -1.61, "lower_mark_eV": -3.3, "upper_mark_eV": -0.2}, "Ni 3d": {"electrons_per_atom": 8.9, "centre_eV": -2.04, "lower_mark_eV": -2.8, "upper_mark_eV": -1.2}, "Si 3p": {"electrons_per_atom": 3.3, "centre_eV": -2.05, "lower_mark_eV": -3.3, "upper_mark_eV": -0.8}}, "states_at_the_fermi_level_per_eV_per_atom": 0.9, "mean_states_per_eV_per_atom_in_ranges_from_the_fermi_level": {"−1.5 to 0 eV": 0.9, "−0.3 to 0 eV": 0.95, "0 to 0.3 eV": 0.67, "0 to 1.5 eV": 0.98}, "shares_at_the_fermi_level_percent": {"Y 4d": 63, "Ni 3d": 16, "Si 3p": 2, "the rest": 19}, "states_at_the_fermi_level_per_eV_per_atom_of_its_element": {"Y 4d": 0.9, "Ni 3d": 0.44, "Si 3p": 0.35}}, "ground_state": {"method": "r²SCAN", "program": "our DFT code", "energy_above_hull_meV_per_atom": 29, "magnetic_order": "ferromagnetic", "kind_of_order_is_decided_in_this_method": false}, "notes_on_the_results": {"notes": ["Within 1.5 eV of the Fermi level the density of states, per eV and atom and averaged over about 0.1 eV, is highest (1.82) at the lower end of that range. Within 1.5 eV of the Fermi level it is lowest (0.29) at +0.35 eV.", "The remaining notes are on the crystal's structure and ground state.", "The magnetic order is undecided, since the lowest states are too close to rank with confidence. DFT often gives a metal weak moments that the real one lacks, so this one's may not be real."]}, "run_times": {"this_property": ["Our DFT code, r²SCAN single point with density of states, 2 runs (19 atoms, 10×10×10 k-mesh for the density of states, spin-polarised): 2.4 min (5×5×5 k-mesh) and 3.5 min (8×8×8 k-mesh) on 16 vCPUs (Intel Xeon)."]}}